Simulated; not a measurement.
{"series": "Thermal ALD from Rh(acac)(CO)2 and O3 and then H2", "what_changes": "the film or its face", "about": "These values are gathered from the members' own records, and the series may have further members that aren't given here. A pair of members is compared in the methods that have both. The methods disagree on it if two put it in opposite orders, each by more than any stated margin, and it's otherwise too close to tell if one is within that margin. Signs are counted likewise. A percentage is null where the mean size is within the margin. Agreement between methods doesn't show that they're right.", "quantities": [{"quantity": "the lowest temperature at which the film grows, limited or not, in K", "methods_and_checks": ["Our own mean-field simulations of thermal ALD on one face of the film, every 25 °C from 50 to 650 °C, with rate constants from plane-wave DFT: rev-vdW-DF2's structures and vibrations, and each functional's single points. Doses are 10 Pa of the precursor for 2 s and 100 Pa of each co-reactant for 10 s. optB88-vdW is close kin to rev-vdW-DF2, and RPBE has no dispersion, which can give a molecule a false barrier to landing. The model has only the film's own surface and buries free carbon only where a quantity says so, so it can miss the decomposition that ends a real window. It assumes that by-products never return, so that an uphill cycle can run, that a dose of Si or B limits itself, and that just one layer of a compound film can react in a cycle, and mixes freely. It also assumes that H and a co-reactant's own species don't crowd the precursor's, though in DFT's layers they do. Many windows rest on that, so a note gives rev-vdW-DF2's value with shared crowding where it differs. Each cycle has its own list of steps, whose choice can change a carbon-bearing precursor's growth hundreds of times, and decide whether there is any. A full layer can jam, since a step's products need their whole size in it, which can give a false lack of growth. Growth can be very sensitive to those sizes: making one residue 7% smaller cut one cycle's a hundredfold, and giving fragments that differ only in H their own sizes, in place of one, moved some onsets by over 200 K, in several functionals alike. Growth counts as the film's where it's near its composition, the precursor doesn't go on depositing with its residues, and no one foreign solid stays favoured, with over one atom a nm² of its foreign elements on the face, through all the doses (in unlimited growth, the precursor's) of the last cycle, or of most of the last ones where they swing. One usually is after some dose, so a real film may be impure. Growth doesn't count as self-limited where a longer dose of the precursor, or of a co-reactant with Al or Zn, was found to raise the deposit steeply, to several layers. All four functionals put every checked deposition from a halide, a carbonyl or RuO4 too far uphill, by about half of its enthalpy's mean size, so a lack of growth, or etching, may be false even where they agree. This model missed our pass mark against published processes (70% of each outcome right, and temperatures within 50 K, better than guessing their median and 75% in order). So did an earlier version, whose cases guided its changes. It ran at its own doses, on flat faces, and is fitted to no case, but wasn't built blind to any. Growth counted, self-limited or not, at any temperature that the paper tried, unless one foreign solid stayed favoured. The figures are rev-vdW-DF2's. Its new cases are too few for a pass. Of 6 processes that grew the metal, it grew it in 3, but all of those are just old cases with one more dose. In 6 that grew an oxide or a nitride, it grew no metal, but nothing else either. For 7 precursors, its temperatures of decomposition were a mean 219 K from the published ones (42% of the absolute temperature; +162 K with its sign), or 120 K (23%; +40 K) if their carbon can become graphite, against 85 K for guessing their median. Many of the published ones are only upper bounds, and one is disputed. On the old cases, which are no test of the changes, it grew the metal in 19 of the 24 that did (RPBE in 4, and rev-vdW-DF2 in 2 if every adsorbate crowds every other), and wrongly in 3 of the 11 that didn't. It was off by 78 K (16%; +58 K) in 18 lowest reported temperatures of growth, against 47 K for guessing, and by 267 K (50%; +255 K) in 8 of decomposition, or 126 K (24%; +37 K) with graphite, against 86 K. Temperatures outside 50 to 650 °C count as those ends, and without graphite 9 of the 15 precursors didn't decompose below 650 °C. Most of the processes that grew the metal burn the ligands of Ru, Rh or Ir, and none confirms the model's growth from a chloride, or of a silicide or an aluminide. The model also missed our pass mark on published processes for Co, Cu, Ni, Pt, W and four nitrides, with no silicide or aluminide among them. They were listed beforehand, but the model was then changed after runs on closely related cycles, and a few weren't calculated. In rev-vdW-DF2 it grew the metal in 13 of 15 that did (7 if every adsorbate crowds every other, and 4 in RPBE), though two of those were only a Cu precursor's own decomposition. The count stayed at 13 until more of nitrogen's steps were added, which made it 14, but that came after these results had been seen, so the gain is no test. It grew the metal in just 2 of 12 more that had been set aside as poorer tests. It grew a conducting nitride in 2 of 10 that did, and only from 450 °C. Of 28 that gave an oxide, another nitride or nothing, it wrongly grew the conductor in 11 (4 with that crowding), and nothing in 14. With O₂ or O₃ as the only co-reactant, all 12 processes of Co, Cu, Ni and W really gave oxides, but it gave the metal in 7. It was off by a mean 122 K (23% of the absolute temperature; +89 K with its sign) in 11 lowest reported temperatures of growth, most of all on the nitrides, against 79 K for guessing their median. In 11 temperatures of decomposition, many only bounds and none on Cu or Ni, it was off by 264 K (51%; +264 K), or 135 K (26%; +84 K) with graphite, against 66 K. Those figures count as 650 °C the 2 that didn't grow below that, and the 7 that didn't decompose (1 with graphite)."], "members": [{"member": "Rh(100)", "note": "Perhaps lower in rev-vdW-DF2. With shared crowding, 448 K. At 225 °C rev-vdW-DF2 favours solid C after Rh(acac)(CO)2, by 0.73 eV an atom; and RhO2 after O3, by 0.50 eV an atom. The model keeps such atoms on top, for another dose to remove, so a real film may be less pure, or that solid. The precursor's carbon has no sink in the model's main runs, so any that stays shuts the face, and limits the growth by assumption. A lack of deposition by the precursor alone, or a window's upper end, is therefore no sign that it's stable. In the other limit, if its carbon can also become graphite with no barrier, which may be too easy, the precursor alone first goes on depositing at 125 °C in rev-vdW-DF2. Only bare C atoms and chains become graphite, so any other fragments can jam the face, and delay that by over 100 K. RhO2 leaves as fast as its vapour pressure in the model allows at 350 to 450 °C in RPBE. That rate is an upper bound, and the pressure can be several powers of ten off, so any etching, onset or end of growth there is unsure. At 75 °C in optB88-vdW the cycles don't settle, but swing, and their mean is given. Such swings need the model's uniform layer, and may not be real. Up to 400 °C the film is etched as RhO2 in only some functionals (400 °C in RPBE), so that may be their error. At 400 °C that gas's vapour pressure is about 1e-16 Pa in rev-vdW-DF2, 1e-21 Pa in r²SCAN+rVV10, 1e-17 Pa in optB88-vdW and 1e-4 Pa in RPBE. Near or below the simulated amounts of C* and O*, DFT's layers rebuild the face or react, so their saturation is unsure, and a real face may go on reacting.", "rev-vdW-DF2": 323.0, "r²SCAN+rVV10": 348.0, "optB88-vdW": 348.0, "RPBE": 348.0}, {"member": "Rh(111)", "note": "Perhaps lower in rev-vdW-DF2 and RPBE. With shared crowding, 548 K. At 175 °C rev-vdW-DF2 favours solid C after Rh(acac)(CO)2, by 0.97 eV an atom; and RhO2 after O3, by 1.34 eV an atom. The model keeps such atoms on top, for another dose to remove, so a real film may be less pure, or that solid. The precursor's carbon has no sink in the model's main runs, so any that stays shuts the face, and limits the growth by assumption. A lack of deposition by the precursor alone, or a window's upper end, is therefore no sign that it's stable. In the other limit, if its carbon can also become graphite with no barrier, which may be too easy, the precursor alone first goes on depositing at 150 °C in rev-vdW-DF2. Only bare C atoms and chains become graphite, so any other fragments can jam the face, and delay that by over 100 K.", "rev-vdW-DF2": 323.0, "r²SCAN+rVV10": 348.0, "optB88-vdW": 348.0, "RPBE": 323.0}, {"member": "Rh(211)", "note": "Perhaps lower in r²SCAN+rVV10. With shared crowding, 473 K. The model keeps such atoms on top, for another dose to remove, so a real film may be less pure, or that solid. In the model all sites are alike, and each fragment and top has the best place that was found, so on this face every site can act as the step's edge, and the terraces have no paths of their own. As the precursor lands, a ligand already lets go of much of its hold on the metal, so its binding includes that, and its first barriers aren't those of the whole molecule. Whether a search finds such a form is partly chance, and can make similar precursors' binding differ by over 2 eV. The precursor's carbon has no sink in the model's main runs, so any that stays shuts the face, and limits the growth by assumption. A lack of deposition by the precursor alone, or a window's upper end, is therefore no sign that it's stable. In the other limit, if its carbon can also become graphite with no barrier, which may be too easy, the precursor alone first goes on depositing at 125 °C in rev-vdW-DF2. Only bare C atoms and chains become graphite, so any other fragments can jam the face, and delay that by over 100 K. RhO2 leaves as fast as its vapour pressure in the model allows at 375 to 650 °C in RPBE. That rate is an upper bound, and the pressure can be several powers of ten off, so any etching, onset or end of growth there is unsure. At 125 °C in r²SCAN+rVV10 the cycles don't settle, but swing, and their mean is given. Such swings need the model's uniform layer, and may not be real. Near or below the simulated amounts of C* and O*, DFT's layers rebuild the face or react, so their saturation is unsure, and a real face may go on reacting.", "rev-vdW-DF2": 348.0, "r²SCAN+rVV10": 323.0, "optB88-vdW": 348.0, "RPBE": 348.0}], "agreement": {"margin": 25.0, "all methods but RPBE": {"on_each_member's_sign": {"agree": 3, "disagree": 0}, "on_each_pair's_order": {"agree": 0, "disagree": 0, "too_close_to_tell": 3}}, "all methods": {"on_each_member's_sign": {"agree": 3, "disagree": 0}, "on_each_pair's_order": {"agree": 0, "disagree": 0, "too_close_to_tell": 3}}, "r²SCAN+rVV10 against rev-vdW-DF2": {"on_each_member's_sign": {"agree": 3, "disagree": 0}, "on_each_pair's_order": {"agree": 0, "disagree": 0, "too_close_to_tell": 3}, "mean_difference": 8.33, "mean_absolute_difference_as_percent_of_the_mean_size": 7.5, "mean_absolute_difference_in_changes_between_members_as_percent_of_their_mean_size": null}, "optB88-vdW against rev-vdW-DF2": {"on_each_member's_sign": {"agree": 3, "disagree": 0}, "on_each_pair's_order": {"agree": 0, "disagree": 0, "too_close_to_tell": 3}, "mean_difference": 16.7, "mean_absolute_difference_as_percent_of_the_mean_size": 5.0, "mean_absolute_difference_in_changes_between_members_as_percent_of_their_mean_size": null}, "RPBE against rev-vdW-DF2": {"on_each_member's_sign": {"agree": 3, "disagree": 0}, "on_each_pair's_order": {"agree": 0, "disagree": 0, "too_close_to_tell": 3}, "mean_difference": 8.33, "mean_absolute_difference_as_percent_of_the_mean_size": 2.5, "mean_absolute_difference_in_changes_between_members_as_percent_of_their_mean_size": null}}}, {"quantity": "the lowest temperature at which one dose of the precursor by itself leaves a C atom a nm² in broken ligands, in K", "methods_and_checks": ["Our own mean-field simulations of thermal ALD on one face of the film, every 25 °C from 50 to 650 °C, with rate constants from plane-wave DFT: rev-vdW-DF2's structures and vibrations, and each functional's single points. Doses are 10 Pa of the precursor for 2 s and 100 Pa of each co-reactant for 10 s. optB88-vdW is close kin to rev-vdW-DF2, and RPBE has no dispersion, which can give a molecule a false barrier to landing. The model has only the film's own surface and buries free carbon only where a quantity says so, so it can miss the decomposition that ends a real window. It assumes that by-products never return, so that an uphill cycle can run, that a dose of Si or B limits itself, and that just one layer of a compound film can react in a cycle, and mixes freely. It also assumes that H and a co-reactant's own species don't crowd the precursor's, though in DFT's layers they do. Many windows rest on that, so a note gives rev-vdW-DF2's value with shared crowding where it differs. Each cycle has its own list of steps, whose choice can change a carbon-bearing precursor's growth hundreds of times, and decide whether there is any. A full layer can jam, since a step's products need their whole size in it, which can give a false lack of growth. Growth can be very sensitive to those sizes: making one residue 7% smaller cut one cycle's a hundredfold, and giving fragments that differ only in H their own sizes, in place of one, moved some onsets by over 200 K, in several functionals alike. Growth counts as the film's where it's near its composition, the precursor doesn't go on depositing with its residues, and no one foreign solid stays favoured, with over one atom a nm² of its foreign elements on the face, through all the doses (in unlimited growth, the precursor's) of the last cycle, or of most of the last ones where they swing. One usually is after some dose, so a real film may be impure. Growth doesn't count as self-limited where a longer dose of the precursor, or of a co-reactant with Al or Zn, was found to raise the deposit steeply, to several layers. All four functionals put every checked deposition from a halide, a carbonyl or RuO4 too far uphill, by about half of its enthalpy's mean size, so a lack of growth, or etching, may be false even where they agree. This model missed our pass mark against published processes (70% of each outcome right, and temperatures within 50 K, better than guessing their median and 75% in order). So did an earlier version, whose cases guided its changes. It ran at its own doses, on flat faces, and is fitted to no case, but wasn't built blind to any. Growth counted, self-limited or not, at any temperature that the paper tried, unless one foreign solid stayed favoured. The figures are rev-vdW-DF2's. Its new cases are too few for a pass. Of 6 processes that grew the metal, it grew it in 3, but all of those are just old cases with one more dose. In 6 that grew an oxide or a nitride, it grew no metal, but nothing else either. For 7 precursors, its temperatures of decomposition were a mean 219 K from the published ones (42% of the absolute temperature; +162 K with its sign), or 120 K (23%; +40 K) if their carbon can become graphite, against 85 K for guessing their median. Many of the published ones are only upper bounds, and one is disputed. On the old cases, which are no test of the changes, it grew the metal in 19 of the 24 that did (RPBE in 4, and rev-vdW-DF2 in 2 if every adsorbate crowds every other), and wrongly in 3 of the 11 that didn't. It was off by 78 K (16%; +58 K) in 18 lowest reported temperatures of growth, against 47 K for guessing, and by 267 K (50%; +255 K) in 8 of decomposition, or 126 K (24%; +37 K) with graphite, against 86 K. Temperatures outside 50 to 650 °C count as those ends, and without graphite 9 of the 15 precursors didn't decompose below 650 °C. Most of the processes that grew the metal burn the ligands of Ru, Rh or Ir, and none confirms the model's growth from a chloride, or of a silicide or an aluminide. The model also missed our pass mark on published processes for Co, Cu, Ni, Pt, W and four nitrides, with no silicide or aluminide among them. They were listed beforehand, but the model was then changed after runs on closely related cycles, and a few weren't calculated. In rev-vdW-DF2 it grew the metal in 13 of 15 that did (7 if every adsorbate crowds every other, and 4 in RPBE), though two of those were only a Cu precursor's own decomposition. The count stayed at 13 until more of nitrogen's steps were added, which made it 14, but that came after these results had been seen, so the gain is no test. It grew the metal in just 2 of 12 more that had been set aside as poorer tests. It grew a conducting nitride in 2 of 10 that did, and only from 450 °C. Of 28 that gave an oxide, another nitride or nothing, it wrongly grew the conductor in 11 (4 with that crowding), and nothing in 14. With O₂ or O₃ as the only co-reactant, all 12 processes of Co, Cu, Ni and W really gave oxides, but it gave the metal in 7. It was off by a mean 122 K (23% of the absolute temperature; +89 K with its sign) in 11 lowest reported temperatures of growth, most of all on the nitrides, against 79 K for guessing their median. In 11 temperatures of decomposition, many only bounds and none on Cu or Ni, it was off by 264 K (51%; +264 K), or 135 K (26%; +84 K) with graphite, against 66 K. Those figures count as 650 °C the 2 that didn't grow below that, and the 7 that didn't decompose (1 with graphite)."], "members": [{"member": "Rh(100)", "note": "Perhaps lower in rev-vdW-DF2, r²SCAN+rVV10, optB88-vdW and RPBE. The precursor's carbon has no sink in the model's main runs, so any that stays shuts the face, and limits the growth by assumption. A lack of deposition by the precursor alone, or a window's upper end, is therefore no sign that it's stable. In the other limit, if its carbon can also become graphite with no barrier, which may be too easy, the precursor alone first goes on depositing at 125 °C in rev-vdW-DF2. Only bare C atoms and chains become graphite, so any other fragments can jam the face, and delay that by over 100 K. Near or below the simulated amounts of C* and O*, DFT's layers rebuild the face or react, so their saturation is unsure, and a real face may go on reacting.", "rev-vdW-DF2": 323.0, "r²SCAN+rVV10": 323.0, "optB88-vdW": 323.0, "RPBE": 323.0}, {"member": "Rh(111)", "note": "Perhaps lower in rev-vdW-DF2, r²SCAN+rVV10, optB88-vdW and RPBE. The precursor's carbon has no sink in the model's main runs, so any that stays shuts the face, and limits the growth by assumption. A lack of deposition by the precursor alone, or a window's upper end, is therefore no sign that it's stable. In the other limit, if its carbon can also become graphite with no barrier, which may be too easy, the precursor alone first goes on depositing at 150 °C in rev-vdW-DF2. Only bare C atoms and chains become graphite, so any other fragments can jam the face, and delay that by over 100 K.", "rev-vdW-DF2": 323.0, "r²SCAN+rVV10": 323.0, "optB88-vdW": 323.0, "RPBE": 323.0}, {"member": "Rh(211)", "note": "Perhaps lower in rev-vdW-DF2, r²SCAN+rVV10, optB88-vdW and RPBE. In the model all sites are alike, and each fragment and top has the best place that was found, so on this face every site can act as the step's edge, and the terraces have no paths of their own. As the precursor lands, a ligand already lets go of much of its hold on the metal, so its binding includes that, and its first barriers aren't those of the whole molecule. Whether a search finds such a form is partly chance, and can make similar precursors' binding differ by over 2 eV. The precursor's carbon has no sink in the model's main runs, so any that stays shuts the face, and limits the growth by assumption. A lack of deposition by the precursor alone, or a window's upper end, is therefore no sign that it's stable. In the other limit, if its carbon can also become graphite with no barrier, which may be too easy, the precursor alone first goes on depositing at 125 °C in rev-vdW-DF2. Only bare C atoms and chains become graphite, so any other fragments can jam the face, and delay that by over 100 K. Near or below the simulated amounts of C* and O*, DFT's layers rebuild the face or react, so their saturation is unsure, and a real face may go on reacting.", "rev-vdW-DF2": 323.0, "r²SCAN+rVV10": 323.0, "optB88-vdW": 323.0, "RPBE": 323.0}], "agreement": {"margin": 25.0, "all methods but RPBE": {"on_each_member's_sign": {"agree": 3, "disagree": 0}, "on_each_pair's_order": {"agree": 0, "disagree": 0, "too_close_to_tell": 3}}, "all methods": {"on_each_member's_sign": {"agree": 3, "disagree": 0}, "on_each_pair's_order": {"agree": 0, "disagree": 0, "too_close_to_tell": 3}}, "r²SCAN+rVV10 against rev-vdW-DF2": {"on_each_member's_sign": {"agree": 3, "disagree": 0}, "on_each_pair's_order": {"agree": 0, "disagree": 0, "too_close_to_tell": 3}, "mean_difference": 0.0, "mean_absolute_difference_as_percent_of_the_mean_size": 0.0, "mean_absolute_difference_in_changes_between_members_as_percent_of_their_mean_size": null}, "optB88-vdW against rev-vdW-DF2": {"on_each_member's_sign": {"agree": 3, "disagree": 0}, "on_each_pair's_order": {"agree": 0, "disagree": 0, "too_close_to_tell": 3}, "mean_difference": 0.0, "mean_absolute_difference_as_percent_of_the_mean_size": 0.0, "mean_absolute_difference_in_changes_between_members_as_percent_of_their_mean_size": null}, "RPBE against rev-vdW-DF2": {"on_each_member's_sign": {"agree": 3, "disagree": 0}, "on_each_pair's_order": {"agree": 0, "disagree": 0, "too_close_to_tell": 3}, "mean_difference": 0.0, "mean_absolute_difference_as_percent_of_the_mean_size": 0.0, "mean_absolute_difference_in_changes_between_members_as_percent_of_their_mean_size": null}}}, {"quantity": "the lowest temperature at which the precursor by itself goes on depositing if its carbon can also become graphite with no barrier, in K", "methods_and_checks": ["Our own mean-field simulations of thermal ALD on one face of the film, every 25 °C from 50 to 650 °C, with rate constants from plane-wave DFT: rev-vdW-DF2's structures and vibrations, and each functional's single points. Doses are 10 Pa of the precursor for 2 s and 100 Pa of each co-reactant for 10 s. optB88-vdW is close kin to rev-vdW-DF2, and RPBE has no dispersion, which can give a molecule a false barrier to landing. The model has only the film's own surface and buries free carbon only where a quantity says so, so it can miss the decomposition that ends a real window. It assumes that by-products never return, so that an uphill cycle can run, that a dose of Si or B limits itself, and that just one layer of a compound film can react in a cycle, and mixes freely. It also assumes that H and a co-reactant's own species don't crowd the precursor's, though in DFT's layers they do. Many windows rest on that, so a note gives rev-vdW-DF2's value with shared crowding where it differs. Each cycle has its own list of steps, whose choice can change a carbon-bearing precursor's growth hundreds of times, and decide whether there is any. A full layer can jam, since a step's products need their whole size in it, which can give a false lack of growth. Growth can be very sensitive to those sizes: making one residue 7% smaller cut one cycle's a hundredfold, and giving fragments that differ only in H their own sizes, in place of one, moved some onsets by over 200 K, in several functionals alike. Growth counts as the film's where it's near its composition, the precursor doesn't go on depositing with its residues, and no one foreign solid stays favoured, with over one atom a nm² of its foreign elements on the face, through all the doses (in unlimited growth, the precursor's) of the last cycle, or of most of the last ones where they swing. One usually is after some dose, so a real film may be impure. Growth doesn't count as self-limited where a longer dose of the precursor, or of a co-reactant with Al or Zn, was found to raise the deposit steeply, to several layers. All four functionals put every checked deposition from a halide, a carbonyl or RuO4 too far uphill, by about half of its enthalpy's mean size, so a lack of growth, or etching, may be false even where they agree. This model missed our pass mark against published processes (70% of each outcome right, and temperatures within 50 K, better than guessing their median and 75% in order). So did an earlier version, whose cases guided its changes. It ran at its own doses, on flat faces, and is fitted to no case, but wasn't built blind to any. Growth counted, self-limited or not, at any temperature that the paper tried, unless one foreign solid stayed favoured. The figures are rev-vdW-DF2's. Its new cases are too few for a pass. Of 6 processes that grew the metal, it grew it in 3, but all of those are just old cases with one more dose. In 6 that grew an oxide or a nitride, it grew no metal, but nothing else either. For 7 precursors, its temperatures of decomposition were a mean 219 K from the published ones (42% of the absolute temperature; +162 K with its sign), or 120 K (23%; +40 K) if their carbon can become graphite, against 85 K for guessing their median. Many of the published ones are only upper bounds, and one is disputed. On the old cases, which are no test of the changes, it grew the metal in 19 of the 24 that did (RPBE in 4, and rev-vdW-DF2 in 2 if every adsorbate crowds every other), and wrongly in 3 of the 11 that didn't. It was off by 78 K (16%; +58 K) in 18 lowest reported temperatures of growth, against 47 K for guessing, and by 267 K (50%; +255 K) in 8 of decomposition, or 126 K (24%; +37 K) with graphite, against 86 K. Temperatures outside 50 to 650 °C count as those ends, and without graphite 9 of the 15 precursors didn't decompose below 650 °C. Most of the processes that grew the metal burn the ligands of Ru, Rh or Ir, and none confirms the model's growth from a chloride, or of a silicide or an aluminide. The model also missed our pass mark on published processes for Co, Cu, Ni, Pt, W and four nitrides, with no silicide or aluminide among them. They were listed beforehand, but the model was then changed after runs on closely related cycles, and a few weren't calculated. In rev-vdW-DF2 it grew the metal in 13 of 15 that did (7 if every adsorbate crowds every other, and 4 in RPBE), though two of those were only a Cu precursor's own decomposition. The count stayed at 13 until more of nitrogen's steps were added, which made it 14, but that came after these results had been seen, so the gain is no test. It grew the metal in just 2 of 12 more that had been set aside as poorer tests. It grew a conducting nitride in 2 of 10 that did, and only from 450 °C. Of 28 that gave an oxide, another nitride or nothing, it wrongly grew the conductor in 11 (4 with that crowding), and nothing in 14. With O₂ or O₃ as the only co-reactant, all 12 processes of Co, Cu, Ni and W really gave oxides, but it gave the metal in 7. It was off by a mean 122 K (23% of the absolute temperature; +89 K with its sign) in 11 lowest reported temperatures of growth, most of all on the nitrides, against 79 K for guessing their median. In 11 temperatures of decomposition, many only bounds and none on Cu or Ni, it was off by 264 K (51%; +264 K), or 135 K (26%; +84 K) with graphite, against 66 K. Those figures count as 650 °C the 2 that didn't grow below that, and the 7 that didn't decompose (1 with graphite)."], "members": [{"member": "Rh(100)", "note": "The precursor's carbon has no sink in the model's main runs, so any that stays shuts the face, and limits the growth by assumption. A lack of deposition by the precursor alone, or a window's upper end, is therefore no sign that it's stable. In the other limit, if its carbon can also become graphite with no barrier, which may be too easy, the precursor alone first goes on depositing at 125 °C in rev-vdW-DF2. Only bare C atoms and chains become graphite, so any other fragments can jam the face, and delay that by over 100 K. Near or below the simulated amounts of C* and O*, DFT's layers rebuild the face or react, so their saturation is unsure, and a real face may go on reacting.", "rev-vdW-DF2": 398.0, "r²SCAN+rVV10": 448.0, "optB88-vdW": 448.0, "RPBE": 398.0}, {"member": "Rh(111)", "note": "The precursor's carbon has no sink in the model's main runs, so any that stays shuts the face, and limits the growth by assumption. A lack of deposition by the precursor alone, or a window's upper end, is therefore no sign that it's stable. In the other limit, if its carbon can also become graphite with no barrier, which may be too easy, the precursor alone first goes on depositing at 150 °C in rev-vdW-DF2. Only bare C atoms and chains become graphite, so any other fragments can jam the face, and delay that by over 100 K.", "rev-vdW-DF2": 423.0, "r²SCAN+rVV10": 448.0, "optB88-vdW": 423.0, "RPBE": 423.0}, {"member": "Rh(211)", "note": "In the model all sites are alike, and each fragment and top has the best place that was found, so on this face every site can act as the step's edge, and the terraces have no paths of their own. As the precursor lands, a ligand already lets go of much of its hold on the metal, so its binding includes that, and its first barriers aren't those of the whole molecule. Whether a search finds such a form is partly chance, and can make similar precursors' binding differ by over 2 eV. The precursor's carbon has no sink in the model's main runs, so any that stays shuts the face, and limits the growth by assumption. A lack of deposition by the precursor alone, or a window's upper end, is therefore no sign that it's stable. In the other limit, if its carbon can also become graphite with no barrier, which may be too easy, the precursor alone first goes on depositing at 125 °C in rev-vdW-DF2. Only bare C atoms and chains become graphite, so any other fragments can jam the face, and delay that by over 100 K. Near or below the simulated amounts of C* and O*, DFT's layers rebuild the face or react, so their saturation is unsure, and a real face may go on reacting.", "rev-vdW-DF2": 398.0, "r²SCAN+rVV10": 423.0, "optB88-vdW": 423.0, "RPBE": 398.0}], "agreement": {"margin": 25.0, "all methods but RPBE": {"on_each_member's_sign": {"agree": 3, "disagree": 0}, "on_each_pair's_order": {"agree": 0, "disagree": 0, "too_close_to_tell": 3}}, "all methods": {"on_each_member's_sign": {"agree": 3, "disagree": 0}, "on_each_pair's_order": {"agree": 0, "disagree": 0, "too_close_to_tell": 3}}, "r²SCAN+rVV10 against rev-vdW-DF2": {"on_each_member's_sign": {"agree": 3, "disagree": 0}, "on_each_pair's_order": {"agree": 0, "disagree": 0, "too_close_to_tell": 3}, "mean_difference": 33.3, "mean_absolute_difference_as_percent_of_the_mean_size": 8.2, "mean_absolute_difference_in_changes_between_members_as_percent_of_their_mean_size": null}, "optB88-vdW against rev-vdW-DF2": {"on_each_member's_sign": {"agree": 3, "disagree": 0}, "on_each_pair's_order": {"agree": 0, "disagree": 0, "too_close_to_tell": 3}, "mean_difference": 25.0, "mean_absolute_difference_as_percent_of_the_mean_size": 6.2, "mean_absolute_difference_in_changes_between_members_as_percent_of_their_mean_size": null}, "RPBE against rev-vdW-DF2": {"on_each_member's_sign": {"agree": 3, "disagree": 0}, "on_each_pair's_order": {"agree": 0, "disagree": 0, "too_close_to_tell": 3}, "mean_difference": 0.0, "mean_absolute_difference_as_percent_of_the_mean_size": 0.0, "mean_absolute_difference_in_changes_between_members_as_percent_of_their_mean_size": null}}}, {"quantity": "the width of the film's window of self-limited growth up to 400 °C, in K (25 for each temperature in it)", "methods_and_checks": ["Our own mean-field simulations of thermal ALD on one face of the film, every 25 °C from 50 to 650 °C, with rate constants from plane-wave DFT: rev-vdW-DF2's structures and vibrations, and each functional's single points. Doses are 10 Pa of the precursor for 2 s and 100 Pa of each co-reactant for 10 s. optB88-vdW is close kin to rev-vdW-DF2, and RPBE has no dispersion, which can give a molecule a false barrier to landing. The model has only the film's own surface and buries free carbon only where a quantity says so, so it can miss the decomposition that ends a real window. It assumes that by-products never return, so that an uphill cycle can run, that a dose of Si or B limits itself, and that just one layer of a compound film can react in a cycle, and mixes freely. It also assumes that H and a co-reactant's own species don't crowd the precursor's, though in DFT's layers they do. Many windows rest on that, so a note gives rev-vdW-DF2's value with shared crowding where it differs. Each cycle has its own list of steps, whose choice can change a carbon-bearing precursor's growth hundreds of times, and decide whether there is any. A full layer can jam, since a step's products need their whole size in it, which can give a false lack of growth. Growth can be very sensitive to those sizes: making one residue 7% smaller cut one cycle's a hundredfold, and giving fragments that differ only in H their own sizes, in place of one, moved some onsets by over 200 K, in several functionals alike. Growth counts as the film's where it's near its composition, the precursor doesn't go on depositing with its residues, and no one foreign solid stays favoured, with over one atom a nm² of its foreign elements on the face, through all the doses (in unlimited growth, the precursor's) of the last cycle, or of most of the last ones where they swing. One usually is after some dose, so a real film may be impure. Growth doesn't count as self-limited where a longer dose of the precursor, or of a co-reactant with Al or Zn, was found to raise the deposit steeply, to several layers. All four functionals put every checked deposition from a halide, a carbonyl or RuO4 too far uphill, by about half of its enthalpy's mean size, so a lack of growth, or etching, may be false even where they agree. This model missed our pass mark against published processes (70% of each outcome right, and temperatures within 50 K, better than guessing their median and 75% in order). So did an earlier version, whose cases guided its changes. It ran at its own doses, on flat faces, and is fitted to no case, but wasn't built blind to any. Growth counted, self-limited or not, at any temperature that the paper tried, unless one foreign solid stayed favoured. The figures are rev-vdW-DF2's. Its new cases are too few for a pass. Of 6 processes that grew the metal, it grew it in 3, but all of those are just old cases with one more dose. In 6 that grew an oxide or a nitride, it grew no metal, but nothing else either. For 7 precursors, its temperatures of decomposition were a mean 219 K from the published ones (42% of the absolute temperature; +162 K with its sign), or 120 K (23%; +40 K) if their carbon can become graphite, against 85 K for guessing their median. Many of the published ones are only upper bounds, and one is disputed. On the old cases, which are no test of the changes, it grew the metal in 19 of the 24 that did (RPBE in 4, and rev-vdW-DF2 in 2 if every adsorbate crowds every other), and wrongly in 3 of the 11 that didn't. It was off by 78 K (16%; +58 K) in 18 lowest reported temperatures of growth, against 47 K for guessing, and by 267 K (50%; +255 K) in 8 of decomposition, or 126 K (24%; +37 K) with graphite, against 86 K. Temperatures outside 50 to 650 °C count as those ends, and without graphite 9 of the 15 precursors didn't decompose below 650 °C. Most of the processes that grew the metal burn the ligands of Ru, Rh or Ir, and none confirms the model's growth from a chloride, or of a silicide or an aluminide. The model also missed our pass mark on published processes for Co, Cu, Ni, Pt, W and four nitrides, with no silicide or aluminide among them. They were listed beforehand, but the model was then changed after runs on closely related cycles, and a few weren't calculated. In rev-vdW-DF2 it grew the metal in 13 of 15 that did (7 if every adsorbate crowds every other, and 4 in RPBE), though two of those were only a Cu precursor's own decomposition. The count stayed at 13 until more of nitrogen's steps were added, which made it 14, but that came after these results had been seen, so the gain is no test. It grew the metal in just 2 of 12 more that had been set aside as poorer tests. It grew a conducting nitride in 2 of 10 that did, and only from 450 °C. Of 28 that gave an oxide, another nitride or nothing, it wrongly grew the conductor in 11 (4 with that crowding), and nothing in 14. With O₂ or O₃ as the only co-reactant, all 12 processes of Co, Cu, Ni and W really gave oxides, but it gave the metal in 7. It was off by a mean 122 K (23% of the absolute temperature; +89 K with its sign) in 11 lowest reported temperatures of growth, most of all on the nitrides, against 79 K for guessing their median. In 11 temperatures of decomposition, many only bounds and none on Cu or Ni, it was off by 264 K (51%; +264 K), or 135 K (26%; +84 K) with graphite, against 66 K. Those figures count as 650 °C the 2 that didn't grow below that, and the 7 that didn't decompose (1 with graphite)."], "members": [{"member": "Rh(100)", "note": "The precursor's own deposition leaves 100 K of rev-vdW-DF2's window if its carbon can also become graphite with no barrier. At 225 °C rev-vdW-DF2 favours solid C after Rh(acac)(CO)2, by 0.73 eV an atom; and RhO2 after O3, by 0.50 eV an atom. The model keeps such atoms on top, for another dose to remove, so a real film may be less pure, or that solid. The precursor's carbon has no sink in the model's main runs, so any that stays shuts the face, and limits the growth by assumption. A lack of deposition by the precursor alone, or a window's upper end, is therefore no sign that it's stable. In the other limit, if its carbon can also become graphite with no barrier, which may be too easy, the precursor alone first goes on depositing at 125 °C in rev-vdW-DF2. Only bare C atoms and chains become graphite, so any other fragments can jam the face, and delay that by over 100 K. RhO2 leaves as fast as its vapour pressure in the model allows at 350 to 450 °C in RPBE. That rate is an upper bound, and the pressure can be several powers of ten off, so any etching, onset or end of growth there is unsure. At 75 °C in optB88-vdW the cycles don't settle, but swing, and their mean is given. Such swings need the model's uniform layer, and may not be real. Up to 400 °C the film is etched as RhO2 in only some functionals (400 °C in RPBE), so that may be their error. At 400 °C that gas's vapour pressure is about 1e-16 Pa in rev-vdW-DF2, 1e-21 Pa in r²SCAN+rVV10, 1e-17 Pa in optB88-vdW and 1e-4 Pa in RPBE. Near or below the simulated amounts of C* and O*, DFT's layers rebuild the face or react, so their saturation is unsure, and a real face may go on reacting.", "rev-vdW-DF2": 375.0, "r²SCAN+rVV10": 350.0, "optB88-vdW": 350.0, "RPBE": 325.0}, {"member": "Rh(111)", "note": "With shared crowding, 25 K. The precursor's own deposition leaves 100 K of rev-vdW-DF2's window if its carbon can also become graphite with no barrier. At 175 °C rev-vdW-DF2 favours solid C after Rh(acac)(CO)2, by 0.97 eV an atom; and RhO2 after O3, by 1.34 eV an atom. The model keeps such atoms on top, for another dose to remove, so a real film may be less pure, or that solid. The precursor's carbon has no sink in the model's main runs, so any that stays shuts the face, and limits the growth by assumption. A lack of deposition by the precursor alone, or a window's upper end, is therefore no sign that it's stable. In the other limit, if its carbon can also become graphite with no barrier, which may be too easy, the precursor alone first goes on depositing at 150 °C in rev-vdW-DF2. Only bare C atoms and chains become graphite, so any other fragments can jam the face, and delay that by over 100 K.", "optB88-vdW": 175.0, "RPBE": 375.0}, {"member": "Rh(211)", "note": "With shared crowding, 225 K. The precursor's own deposition leaves 50 K of rev-vdW-DF2's window if its carbon can also become graphite with no barrier. The model keeps such atoms on top, for another dose to remove, so a real film may be less pure, or that solid. In the model all sites are alike, and each fragment and top has the best place that was found, so on this face every site can act as the step's edge, and the terraces have no paths of their own. As the precursor lands, a ligand already lets go of much of its hold on the metal, so its binding includes that, and its first barriers aren't those of the whole molecule. Whether a search finds such a form is partly chance, and can make similar precursors' binding differ by over 2 eV. The precursor's carbon has no sink in the model's main runs, so any that stays shuts the face, and limits the growth by assumption. A lack of deposition by the precursor alone, or a window's upper end, is therefore no sign that it's stable. In the other limit, if its carbon can also become graphite with no barrier, which may be too easy, the precursor alone first goes on depositing at 125 °C in rev-vdW-DF2. Only bare C atoms and chains become graphite, so any other fragments can jam the face, and delay that by over 100 K. RhO2 leaves as fast as its vapour pressure in the model allows at 375 to 650 °C in RPBE. That rate is an upper bound, and the pressure can be several powers of ten off, so any etching, onset or end of growth there is unsure. At 125 °C in r²SCAN+rVV10 the cycles don't settle, but swing, and their mean is given. Such swings need the model's uniform layer, and may not be real. Near or below the simulated amounts of C* and O*, DFT's layers rebuild the face or react, so their saturation is unsure, and a real face may go on reacting.", "rev-vdW-DF2": 350.0, "r²SCAN+rVV10": 375.0, "optB88-vdW": 350.0, "RPBE": 325.0}]}]}